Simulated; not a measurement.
{"material": "Pbam PbZrO₃(011) on Pbcn MgTe₂O₅(010)", "family": "junctions of semiconductors and insulators", "design": {"substrate": "MgTe2O5", "film": "PbZrO3", "fit": 1}, "method": "One abrupt interface between two stoichiometric slabs in vacuum, at 0 K, with the film strained to the substrate. Indices are on the axes of each space group's standard setting. Each crystal was relaxed beforehand in r²SCAN+rVV10 in VASP. The learned potential PET-MAD ranked its faces and endings, and with D3 chose the arrangement, and but for magnetic metals and some other magnets set the film's thinning and inner displacements and each slab's far face, which DFT holds as they are. r²SCAN+rVV10 in our DFT code (PAW, 480 eV, dipole correction) relaxed up to 6 Å on each side of the interface, and the same atoms of each slab alone, for up to three pairs of endings. The values are those of the pair with the highest work of separation less the cost of its two cuts, which is the potential's less what the bare slabs gain in DFT. Band edges are those of the unstrained bulk crystals in HSE06, plus any spin–orbit shift from r²SCAN in VASP, lined up by the atoms' potentials in each slab's middle, and followed to the interface along any field there.", "check_against_measurements": {"summary": "The valence offsets were compared with published measurements on 103 pairs, whatever face was measured, and the conduction offsets on 40, many of them derived from measured gaps. They were 0.91 and 0.93 eV off (root mean square). Half of the valence offsets were within 0.38 eV, but 19 missed by over 1 eV, and the worst by 3.9 eV. Sorted afterwards, those with a face that is said to be made neutral by a partly filled plane, or with a warning of a field, did no better than predicting no change, and those with a gap of over 6 eV were about 1.2 eV off. The work and the dipole are unchecked. About a fifth of the library was added after this comparison: most of its magnets, ordered alloys and semimetals, every crystal of over 24 atoms, and those with Pr, Nd or a noble gas.", "properties": {"valence offset": {"bar": "missed, with a mean error in a change of 0.92 eV, against a bar of 0.35 and 1.76 for predicting no change", "least_change_taken_as_resolved": "0.95 eV"}, "conduction offset": {"bar": "missed, with a mean error in a change of 0.70 eV, against a bar of 0.35 and 1.42 for predicting no change", "least_change_taken_as_resolved": "0.95 eV"}}}, "warnings": ["Only those faces of MgTe₂O₅ that have small cells were tried, so it may have one of lower energy.", "Only those faces of PbZrO₃ that have small cells were tried, so it may have one of lower energy.", "Nothing tests how far the two crystals would react in time, or whether this interface could be grown. Other faces, endings or oxygen contents can give very different values."], "caution": "Some of these results are doubtful; see the notes after them.", "substrate": {"formula": "MgTe2O5", "space_group": "Pbcn", "lattice_lengths_A": [7.217, 10.587, 5.939], "face": "(010)", "cells_in_the_ending": 1, "outer_planes_before_relaxing": "MgO₃, Te₂ at 1.0 Å, O₂ at 1.6 Å, O₂ at 2.5 Å", "on_the_relaxed_bare_face": "each element's outermost atom lies at a depth of 0.0 Å for O, 0.4 Å for Mg and 1.0 Å for Te", "hse06_gap_eV": 3.27, "r2scan_rvv10_gap_without_spin_orbit_coupling_eV": 2.68, "spin_orbit_coupling_included": true, "bare_ionisation_energy_eV": 6.4, "bare_electron_affinity_eV": 3.13}, "film": {"formula": "PbZrO3", "space_group": "Pbam", "lattice_lengths_A": [5.88, 11.804, 8.193], "face": "(011)", "cells_in_the_ending": 1, "outer_planes_before_relaxing": "O, O at 0.4 Å, Pb₂Zr₂O at 1.1 Å, O at 1.4 Å (the cut goes through a plane of O₂, and leaves it partly filled, with O)", "on_the_relaxed_bare_face": "each element's outermost atom lies at a depth of 0.0 Å for O, 0.8 Å for Pb and 1.5 Å for Zr", "note": "The lattice lengths are the unstrained crystal's, and the bare levels the strained film's.", "hse06_gap_eV": 3.53, "r2scan_rvv10_gap_without_spin_orbit_coupling_eV": 3.12, "spin_orbit_coupling_included": true, "bare_ionisation_energy_eV": 6.71, "bare_electron_affinity_eV": 3.18}, "fit": "1 cell of PbZrO₃(011) on 2 of MgTe₂O₅(010), with [100] along [001], in 85.7 Å² and 248 atoms; the film is strained by +1.0% and +0.4% in the plane and −0.4% along its normal", "values": {"valence_offset_eV": -0.57, "conduction_offset_eV": -0.3, "work_of_separation_J_per_m2": 1.33, "shortest_distance_across_A": 1.96, "interface_dipole_eV": -0.25, "alignment": "staggered (type II), with the lower conduction edge in PbZrO₃ and the higher valence edge in MgTe₂O₅"}, "standard_errors": {}, "definitions": {"valence_offset_eV": "The film's valence edge less the substrate's.", "conduction_offset_eV": "The film's conduction edge less the substrate's.", "work_of_separation_J_per_m2": "The energy to part the interface into two relaxed slabs, with the film still strained.", "shortest_distance_across_A": "The shortest distance between an atom of the substrate and one of the film.", "interface_dipole_eV": "How far joining raises the film's levels against the substrate's, from where a common vacuum level puts them."}, "search": ["the learned potential PET-MAD, with D3's dispersion, relaxed 32 placings, and has a work of separation of 1.33 J/m² for this one", "MgTe₂O₅ ends, before relaxing and in one cell of its face, in MgO₃, Te₂ at 1.0 Å, O₂ at 1.6 Å, O₂ at 2.5 Å", "PbZrO₃ ends, before relaxing and in one cell of its face, in O, O at 0.4 Å, Pb₂Zr₂O at 1.1 Å, O at 1.4 Å (the cut goes through a plane of O₂, and leaves it partly filled, with O)"], "other_endings": [], "bonding": "shortest distance across 1.96 Å (O–Mg, the film's atom first); contacts within 1.17 times their covalent radii and 0.7 Å of both atoms' shortest: O–Mg 3.5 per nm² at 1.96–2.02 Å, O–Te 1.2 per nm² at 1.99 Å, Zr–O 3.5 per nm² at 2.15–2.38 Å, Pb–O 1.2 per nm² at 2.45 Å", "structure": {"cell_A": [[5.939, 0.0, 0.0], [0.0, 14.434, 0.0], [0.0, 0.0, 56.0]], "symbols": "Mg O O O Te Te O O O O Te Te O O O Mg Mg O O O Te Te O O O O Te Te O O O Mg Mg O O O Te Te O O O O Te Te O O O Mg Mg O O O Te Te O O O O Te Te O O O Mg Mg O O O Te Te O O O O Te Te O O O Mg Mg O O O Te Te O O O O Te Te O O O Mg Mg O O O Te Te O O O O Te Te O O O Mg Mg O O O Te Te O O O O Te Te O O O Mg O O O Pb Zr Zr Pb O O O O O O Pb Zr Zr Pb O O O O O O Pb Zr Zr Pb O O O O O O Pb Zr Zr Pb O O O O O O Pb Zr Zr Pb O O O O O O Pb Zr Zr Pb O O O O O O Pb Zr Zr Pb O O O O O O Pb Zr Zr Pb O O O O O O Pb Zr Zr Pb O O O O O O Pb Zr Zr Pb O O O O O O Pb Zr Zr Pb O O O O O O Pb Zr Zr Pb O O O", "substrate_atoms": 128, "positions_from_the_learned_potential_A": [[4.45, 0.01, 7.64], [1.48, 3.61, 7.34], [2.89, 6.09, 7.29], [0.07, 1.14, 7.29], [2.93, 4.53, 8.3], [0.04, 2.69, 8.3], [5.0, 5.82, 8.91], [3.91, 1.41, 8.91], [1.91, 4.99, 9.84], [1.05, 2.22, 9.84], [0.03, 6.26, 10.45], [2.94, 0.96, 10.45], [5.67, 4.67, 11.38], [3.24, 2.55, 11.39], [4.46, 0.01, 11.38], [1.48, 3.61, 11.44], [4.45, 3.61, 12.68], [1.48, 0.0, 12.73], [0.3, 2.53, 12.78], [2.67, 4.68, 12.78], [0.03, 0.96, 13.72], [2.94, 6.26, 13.72], [4.06, 2.23, 14.24], [4.85, 4.99, 14.24], [1.09, 1.38, 15.21], [1.88, 5.84, 15.21], [3.0, 2.65, 15.73], [5.9, 4.57, 15.73], [3.26, 1.07, 16.67], [5.64, 6.14, 16.67], [4.45, 3.61, 16.72], [1.48, 0.0, 16.77], [4.45, 0.0, 17.97], [1.48, 3.61, 18.02], [2.67, 6.14, 18.07], [0.3, 1.07, 18.07], [2.94, 4.57, 19.01], [0.03, 2.65, 19.01], [4.85, 5.84, 19.54], [4.06, 1.38, 19.54], [1.88, 4.99, 20.5], [1.09, 2.23, 20.5], [5.9, 6.26, 21.02], [3.0, 0.96, 21.02], [5.64, 4.68, 21.97], [3.26, 2.53, 21.97], [4.45, 0.0, 22.01], [1.48, 3.61, 22.07], [4.46, 3.6, 23.23], [1.53, 14.42, 23.37], [0.24, 2.46, 23.3], [2.64, 4.6, 23.45], [0.01, 0.89, 24.26], [2.85, 6.26, 24.34], [3.96, 2.06, 24.94], [5.05, 4.86, 24.7], [1.05, 1.43, 25.76], [1.72, 5.83, 25.84], [2.72, 2.86, 26.1], [5.87, 4.65, 26.33], [2.7, 1.84, 27.71], [5.46, 6.3, 27.09], [4.1, 3.95, 27.13], [0.95, 0.49, 27.54], [4.45, 7.22, 7.64], [1.48, 10.83, 7.34], [2.89, 13.31, 7.29], [0.07, 8.36, 7.29], [2.93, 11.75, 8.3], [0.04, 9.91, 8.3], [5.0, 13.04, 8.91], [3.91, 8.63, 8.91], [1.91, 12.21, 9.84], [1.05, 9.44, 9.84], [0.03, 13.47, 10.45], [2.94, 8.18, 10.45], [5.67, 11.89, 11.38], [3.24, 9.76, 11.39], [4.46, 7.22, 11.38], [1.48, 10.82, 11.44], [4.45, 10.83, 12.68], [1.48, 7.22, 12.73], [0.3, 9.75, 12.78], [2.67, 11.9, 12.78], [0.03, 8.18, 13.72], [2.94, 13.47, 13.72], [4.06, 9.45, 14.24], [4.85, 12.2, 14.24], [1.09, 8.59, 15.21], [1.88, 13.06, 15.21], [3.0, 9.87, 15.73], [5.9, 11.79, 15.73], [3.26, 8.29, 16.67], [5.64, 13.36, 16.67], [4.45, 10.83, 16.72], [1.48, 7.22, 16.77], [4.45, 7.22, 17.97], [1.48, 10.83, 18.02], [2.67, 13.36, 18.07], [0.3, 8.29, 18.07], [2.94, 11.79, 19.01], [0.03, 9.87, 19.01], [4.85, 13.06, 19.54], [4.06, 8.59, 19.54], [1.88, 12.2, 20.5], [1.09, 9.45, 20.5], [5.9, 13.47, 21.02], [3.0, 8.18, 21.02], [5.64, 11.9, 21.97], [3.26, 9.75, 21.97], [4.45, 7.22, 22.01], [1.48, 10.83, 22.07], [4.48, 10.82, 23.25], [1.57, 7.25, 23.36], [0.31, 9.73, 23.33], [2.67, 11.86, 23.45], [5.75, 8.27, 24.37], [2.96, 13.44, 24.4], [4.15, 9.42, 24.75], [5.02, 12.15, 24.79], [0.74, 8.76, 25.97], [1.92, 13.14, 25.94], [2.86, 9.77, 26.34], [0.04, 11.85, 26.37], [3.19, 7.97, 26.81], [5.47, 13.5, 27.1], [4.46, 10.79, 27.26], [1.26, 7.32, 27.23], [1.62, 1.84, 48.71], [0.53, 9.33, 48.37], [4.26, 11.46, 47.31], [1.66, 3.94, 47.97], [1.09, 7.93, 47.14], [1.19, 0.8, 47.15], [0.45, 11.43, 47.91], [3.68, 4.09, 47.08], [2.76, 6.88, 47.09], [5.65, 6.67, 46.6], [2.55, 14.03, 46.43], [5.43, 14.29, 46.73], [1.04, 2.46, 46.03], [3.97, 9.59, 45.83], [4.0, 5.74, 45.9], [4.11, 12.91, 45.87], [4.27, 2.35, 45.63], [1.54, 9.15, 45.62], [0.04, 11.82, 45.23], [3.02, 11.4, 44.8], [2.35, 4.84, 44.69], [5.24, 4.35, 44.68], [3.78, 7.16, 44.26], [0.77, 14.0, 43.99], [1.14, 3.32, 44.07], [1.13, 10.54, 44.11], [1.43, 6.84, 43.96], [4.35, 13.85, 43.92], [5.65, 1.87, 43.46], [2.69, 2.06, 43.46], [5.53, 9.46, 43.24], [2.56, 9.5, 42.86], [1.29, 12.02, 42.63], [4.38, 4.56, 42.45], [4.04, 0.9, 42.43], [4.17, 8.12, 42.43], [3.8, 11.69, 42.41], [0.84, 4.22, 42.22], [2.45, 6.85, 41.86], [5.41, 6.64, 41.72], [5.77, 14.36, 41.45], [2.79, 14.16, 41.3], [4.4, 2.35, 40.95], [1.45, 9.3, 40.76], [1.08, 12.88, 40.74], [1.2, 5.67, 40.74], [0.87, 2.01, 40.72], [3.95, 8.98, 40.54], [2.61, 11.45, 40.22], [5.59, 11.59, 40.05], [2.62, 4.55, 39.77], [5.58, 4.69, 39.6], [0.97, 7.15, 39.28], [3.84, 14.13, 39.1], [4.17, 10.46, 39.08], [4.05, 3.25, 39.08], [4.42, 6.82, 39.07], [1.44, 13.78, 38.87], [5.76, 1.97, 38.52], [2.8, 1.78, 38.37], [2.44, 9.49, 38.1], [5.42, 9.29, 37.95], [3.81, 11.91, 37.59], [0.82, 4.44, 37.4], [1.2, 8.01, 37.39], [1.07, 0.8, 37.39], [1.41, 11.57, 37.38], [4.27, 4.11, 37.19], [5.59, 6.59, 36.87], [2.62, 6.7, 36.7], [5.59, 14.12, 36.42], [2.63, 14.25, 36.25], [1.29, 2.28, 35.93], [4.38, 9.25, 35.75], [4.04, 5.59, 35.73], [4.17, 12.81, 35.73], [3.8, 1.95, 35.71], [0.84, 8.91, 35.52], [2.45, 11.55, 35.16], [5.41, 11.34, 35.02], [5.77, 4.62, 34.75], [2.79, 4.42, 34.6], [4.4, 7.04, 34.24], [1.45, 14.0, 34.06], [1.08, 3.14, 34.04], [1.2, 10.36, 34.03], [0.87, 6.7, 34.02], [4.05, 13.68, 33.87], [2.7, 1.81, 33.58], [5.63, 1.85, 33.26], [2.63, 9.26, 33.03], [5.59, 9.34, 32.97], [0.88, 11.86, 32.62], [3.75, 4.42, 32.4], [4.1, 0.74, 32.39], [4.11, 7.97, 32.39], [4.42, 11.62, 32.56], [1.42, 4.16, 32.23], [5.88, 6.82, 31.7], [2.86, 6.52, 31.65], [2.28, 14.21, 31.81], [5.36, 14.01, 31.23], [3.69, 1.94, 30.73], [0.96, 8.83, 30.68], [1.13, 12.75, 30.69], [1.15, 5.42, 30.57], [1.17, 1.57, 30.64], [4.33, 8.85, 30.39], [5.68, 11.48, 29.83], [2.84, 11.66, 30.43], [5.57, 4.38, 29.74], [2.7, 4.45, 29.64], [1.41, 6.99, 29.19], [4.14, 14.1, 29.03], [3.95, 10.51, 29.33], [4.2, 3.06, 29.11], [3.87, 6.65, 28.98], [1.52, 14.09, 29.22], [5.47, 1.57, 28.54], [2.28, 9.92, 28.25]], "relaxed_positions_A": [[4.45, 0.01, 7.64], [1.48, 3.61, 7.34], [2.89, 6.09, 7.29], [0.07, 1.14, 7.29], [2.93, 4.53, 8.3], [0.04, 2.69, 8.3], [5.0, 5.82, 8.91], [3.91, 1.41, 8.91], [1.91, 4.99, 9.84], [1.05, 2.22, 9.84], [0.03, 6.26, 10.45], [2.94, 0.96, 10.45], [5.67, 4.67, 11.38], [3.24, 2.55, 11.39], [4.46, 0.01, 11.38], [1.48, 3.61, 11.44], [4.45, 3.61, 12.68], [1.48, 0.0, 12.73], [0.3, 2.53, 12.78], [2.67, 4.68, 12.78], [0.03, 0.96, 13.72], [2.94, 6.26, 13.72], [4.06, 2.23, 14.24], [4.85, 4.99, 14.24], [1.09, 1.38, 15.21], [1.88, 5.84, 15.21], [3.0, 2.65, 15.73], [5.9, 4.57, 15.73], [3.26, 1.07, 16.67], [5.64, 6.14, 16.67], [4.45, 3.61, 16.72], [1.48, 0.0, 16.77], [4.45, 0.0, 17.97], [1.48, 3.61, 18.02], [2.67, 6.14, 18.07], [0.3, 1.07, 18.07], [2.94, 4.57, 19.01], [0.03, 2.65, 19.01], [4.85, 5.84, 19.54], [4.06, 1.38, 19.54], [1.88, 4.99, 20.5], [1.09, 2.23, 20.5], [5.9, 6.26, 21.02], [3.0, 0.96, 21.02], [5.64, 4.68, 21.97], [3.26, 2.53, 21.97], [4.45, 0.0, 22.01], [1.48, 3.61, 22.07], [4.47, 3.6, 23.24], [1.53, 14.42, 23.36], [0.24, 2.45, 23.3], [2.65, 4.59, 23.47], [0.02, 0.9, 24.27], [2.83, 6.26, 24.32], [3.98, 2.08, 24.97], [5.07, 4.86, 24.71], [1.07, 1.44, 25.75], [1.71, 5.86, 25.83], [2.73, 2.88, 26.1], [5.86, 4.69, 26.36], [2.68, 1.87, 27.71], [5.44, 6.35, 27.08], [4.1, 3.97, 27.13], [0.93, 0.55, 27.57], [4.45, 7.22, 7.64], [1.48, 10.83, 7.34], [2.89, 13.31, 7.29], [0.07, 8.36, 7.29], [2.93, 11.75, 8.3], [0.04, 9.91, 8.3], [5.0, 13.04, 8.91], [3.91, 8.63, 8.91], [1.91, 12.21, 9.84], [1.05, 9.44, 9.84], [0.03, 13.47, 10.45], [2.94, 8.18, 10.45], [5.67, 11.89, 11.38], [3.24, 9.76, 11.39], [4.46, 7.22, 11.38], [1.48, 10.82, 11.44], [4.45, 10.83, 12.68], [1.48, 7.22, 12.73], [0.3, 9.75, 12.78], [2.67, 11.9, 12.78], [0.03, 8.18, 13.72], [2.94, 13.47, 13.72], [4.06, 9.45, 14.24], [4.85, 12.2, 14.24], [1.09, 8.59, 15.21], [1.88, 13.06, 15.21], [3.0, 9.87, 15.73], [5.9, 11.79, 15.73], [3.26, 8.29, 16.67], [5.64, 13.36, 16.67], [4.45, 10.83, 16.72], [1.48, 7.22, 16.77], [4.45, 7.22, 17.97], [1.48, 10.83, 18.02], [2.67, 13.36, 18.07], [0.3, 8.29, 18.07], [2.94, 11.79, 19.01], [0.03, 9.87, 19.01], [4.85, 13.06, 19.54], [4.06, 8.59, 19.54], [1.88, 12.2, 20.5], [1.09, 9.45, 20.5], [5.9, 13.47, 21.02], [3.0, 8.18, 21.02], [5.64, 11.9, 21.97], [3.26, 9.75, 21.97], [4.45, 7.22, 22.01], [1.48, 10.83, 22.07], [4.48, 10.82, 23.26], [1.57, 7.21, 23.31], [0.31, 9.74, 23.34], [2.69, 11.88, 23.42], [5.74, 8.3, 24.4], [2.95, 13.45, 24.37], [4.15, 9.41, 24.76], [5.02, 12.14, 24.81], [0.74, 8.8, 25.97], [1.91, 13.11, 25.89], [2.84, 9.82, 26.37], [0.04, 11.88, 26.38], [3.17, 8.04, 26.89], [5.47, 13.53, 27.08], [4.46, 10.8, 27.27], [1.25, 7.34, 27.24], [1.59, 1.87, 48.72], [0.5, 9.35, 48.38], [4.24, 11.49, 47.32], [1.63, 3.96, 47.98], [1.07, 7.95, 47.15], [1.16, 0.83, 47.16], [0.42, 11.46, 47.92], [3.66, 4.12, 47.09], [2.74, 6.91, 47.1], [5.62, 6.7, 46.61], [2.53, 14.06, 46.44], [5.41, 14.31, 46.74], [1.02, 2.49, 46.04], [3.95, 9.62, 45.83], [3.98, 5.77, 45.91], [4.09, 12.94, 45.88], [4.24, 2.38, 45.64], [1.52, 9.18, 45.63], [0.02, 11.84, 45.24], [3.0, 11.43, 44.81], [2.33, 4.86, 44.7], [5.22, 4.38, 44.69], [3.76, 7.18, 44.27], [0.74, 14.02, 44.0], [1.12, 3.35, 44.08], [1.11, 10.57, 44.12], [1.41, 6.87, 43.97], [4.32, 13.87, 43.93], [5.63, 1.89, 43.47], [2.67, 2.09, 43.47], [5.5, 9.49, 43.25], [2.54, 9.53, 42.87], [1.27, 12.05, 42.64], [4.35, 4.59, 42.46], [4.02, 0.93, 42.44], [4.14, 8.15, 42.44], [3.77, 11.72, 42.42], [0.81, 4.25, 42.23], [2.42, 6.88, 41.87], [5.39, 6.67, 41.73], [5.75, 14.39, 41.46], [2.77, 14.18, 41.31], [4.38, 2.37, 40.95], [1.43, 9.33, 40.77], [1.05, 12.91, 40.75], [1.17, 5.7, 40.75], [0.85, 2.04, 40.73], [3.92, 9.01, 40.55], [2.59, 11.48, 40.23], [5.56, 11.61, 40.06], [2.59, 4.58, 39.78], [5.56, 4.71, 39.61], [0.95, 7.18, 39.29], [3.82, 14.15, 39.11], [4.14, 10.49, 39.09], [4.02, 3.28, 39.08], [4.39, 6.85, 39.07], [1.41, 13.81, 38.88], [5.74, 2.0, 38.52], [2.77, 1.8, 38.38], [2.42, 9.51, 38.11], [5.4, 9.32, 37.96], [3.78, 11.94, 37.6], [0.8, 4.47, 37.41], [1.17, 8.04, 37.4], [1.05, 0.83, 37.39], [1.38, 11.6, 37.38], [4.24, 4.14, 37.19], [5.57, 6.61, 36.87], [2.59, 6.73, 36.71], [5.57, 14.14, 36.42], [2.61, 14.28, 36.26], [1.27, 2.31, 35.94], [4.35, 9.28, 35.75], [4.02, 5.62, 35.74], [4.14, 12.84, 35.73], [3.77, 1.98, 35.72], [0.81, 8.94, 35.53], [2.42, 11.57, 35.17], [5.39, 11.36, 35.02], [5.75, 4.65, 34.76], [2.77, 4.44, 34.61], [4.38, 7.07, 34.25], [1.43, 14.02, 34.06], [1.05, 3.17, 34.05], [1.17, 10.39, 34.04], [0.85, 6.73, 34.03], [4.01, 13.71, 33.87], [2.68, 1.85, 33.57], [5.62, 1.86, 33.26], [2.59, 9.27, 33.01], [5.57, 9.37, 32.94], [0.86, 11.88, 32.63], [3.72, 4.42, 32.41], [4.08, 0.76, 32.4], [4.08, 7.99, 32.4], [4.4, 11.65, 32.56], [1.39, 4.19, 32.24], [5.86, 6.84, 31.71], [2.85, 6.53, 31.65], [2.25, 14.22, 31.81], [5.33, 14.03, 31.23], [3.65, 1.93, 30.71], [0.92, 8.87, 30.72], [1.12, 12.76, 30.7], [1.12, 5.45, 30.57], [1.16, 1.6, 30.66], [4.29, 8.85, 30.37], [5.64, 11.5, 29.87], [2.81, 11.67, 30.46], [5.54, 4.41, 29.72], [2.68, 4.45, 29.66], [1.4, 7.01, 29.2], [4.14, 14.12, 29.05], [3.92, 10.53, 29.33], [4.17, 3.08, 29.12], [3.86, 6.67, 29.03], [1.5, 14.11, 29.23], [5.45, 1.59, 28.55], [2.22, 10.05, 28.24]], "largest_force_eV_per_A": 0.024}, "notes_on_the_results": {"warnings": ["PbZrO₃'s bare levels, and so the dipole, are those of its partly filled plane, and may be far from a real surface's. So may the line-up, where the crystals hardly bond."]}, "run_times": ["structure search with the learned potential PET-MAD and D3 (248 atoms): 928 s on 16 vCPUs (AMD EPYC).", "r²SCAN+rVV10 potentials and edges of a bulk crystal in our DFT code, 2 runs (32 to 40 atoms): 8 to 16 s each on 16 vCPUs (AMD EPYC, Intel Xeon).", "HSE06 band edges of a bulk crystal in our DFT code, 2 runs (32 to 40 atoms): 12 to 50 s each on 60 vCPUs (AMD EPYC).", "r²SCAN+rVV10 relaxation of a slab in our DFT code, 3 runs (120 to 248 atoms): 133 to 1,640 s each on 16 vCPUs (AMD EPYC).", "r²SCAN+rVV10 single point of a slab in our DFT code, 3 runs (120 to 248 atoms): 71 to 468 s each on 16 vCPUs (AMD EPYC, Intel Xeon)."]}